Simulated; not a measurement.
{"title": "A molecule breaks one of a surface atom's bonds (the etchant: HF; the proton's relay: none; the surface: Si(111), with one Br on each top Si atom; the site: 1; the bond: to *Si (a back bond); the atom's end groups: Br₂; the atom's bonds to the solid: 2; the earlier steps: 1 × Br₂)", "sort": "a molecule breaks one of a surface atom's bonds", "series": [{"series": "A molecule breaks one of a surface atom's bonds (the proton's relay: none; the surface: Si(111), with one Br on each top Si atom; the site: 1; the bond: to *Si (a back bond); the atom's end groups: Br₂; the atom's bonds to the solid: 2; the earlier steps: 1 × Br₂)", "what_changes": "the etchant", "here": "HF"}, {"series": "A molecule breaks one of a surface atom's bonds (the etchant: HF; the proton's relay: none; the atom's end groups: Br₂; the atom's bonds to the solid: 2; the earlier steps: 1 × Br₂; the kind of bond: one to the solid)", "what_changes": "the surface and its site", "here": "Si(111), with one Br on each top Si atom; site 1; (*Si)₂SiBr₂; bond to *Si (a back bond)"}, {"series": "A molecule breaks one of a surface atom's bonds (the etchant: HF; the proton's relay: none; the surface: Si(111), with one Br on each top Si atom; the site: 1; the atom's end groups at first: Br; the kind of bond: one to the solid; the earlier steps' gas: Br₂)", "what_changes": "the number of earlier steps on that atom", "here": "1, (*Si)₂SiBr₂, bond to *Si (a back bond)"}], "method": "The structures were to be converged with r²SCAN+rVV10 on a slab, in VASP 6.6.1, after any search for them with a learned potential.", "no_result": "The step wasn't searched, since the product of the earlier step (*Si)₃SiBr + Br₂(g) → (*Si)₂SiBr₂ + *SiBr rearranged as it relaxed. ", "run_times": ["r²SCAN+rVV10 relaxation in VASP, with the learned potential PET-MAD choosing the steps (72 atoms): 594 s on 16 vCPUs (AMD EPYC).", "r²SCAN+rVV10 single point in VASP, after a rough start in RPBE, 5 runs (72 to 74 atoms): 288 to 1,949 s each on 32 vCPUs (AMD EPYC, Intel Xeon).", "search for the lowest product with the learned potential PET-MAD and D3(BJ), 2 runs (74 atoms): 148 to 214 s each on 16 vCPUs (AMD EPYC).", "r²SCAN+rVV10 relaxation in VASP, with the learned potential PET-MAD choosing the steps, 4 runs (72 to 74 atoms): 372 to 972 s each on 32 vCPUs (AMD EPYC).", "r²SCAN+rVV10 relaxation of a molecule in VASP, with the learned potential PET-MAD choosing the steps (2 atoms): 223 s on 8 vCPUs (AMD EPYC).", "r²SCAN+rVV10 single point of a molecule in VASP, after a rough start in RPBE (2 atoms): 199 s on 8 vCPUs (AMD EPYC)."]}